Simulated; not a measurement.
{"formula": "Lu2Pd2O7", "space_group": "Fd-3m", "property": "Bader charges", "method": {"name": "r²SCAN, with Bader's analysis of the density", "program": "our DFT code", "known_error": "In our tests on over 100 crystals, our DFT code's and VASP's mean charges of an element differed by 0.01 e in the median, and by about 0.3 e at most, in perchlorates, where our DFT code's match a calculation with all the electrons."}, "notes": ["Sites are numbered by element in the order of the structure's list, and are given only where an element's atoms differ by 0.05 e or more.", "A Bader charge is not an oxidation state: in a salt it's usually smaller, and in an alloy it also counts how the atoms share the space.", "Our own script averages the atoms' charges, and gives any maximum of the density on a bond between two like atoms of a non-metal or metalloid to those atoms.", "The remaining notes are on the crystal's structure and ground state.", "In our tests on compounds of Rh, Ir, Pd, Pt or Au with oxygen or a halogen, the gap in r²SCAN was typically 30 to 50% narrower than HSE06's, which may itself be too wide."], "values": {"mean_charges_e": {"Lu": 2.25, "Pd": 1.52, "O": -1.08}, "charges_of_unlike_sites_e": {"O1": -1.42, "O2": -1.02}, "mean_basin_volumes_Å3": {"Lu": 11.5, "Pd": 11.3, "O": 11.5}}, "structure": {"origin_choice": 2, "cell": {"a": 10.034}, "sites": [["Lu", "16c", 0, 0, 0], ["Pd", "16d", 0.5, 0.5, 0.5], ["O", "8a", 0.125, 0.125, 0.125], ["O", "48f", 0.409, 0.125, 0.125]], "relaxed_in": "r²SCAN", "starting_structure": "a guess, made by putting other elements into another crystal's structure, and relaxing or resizing it with learned potentials"}, "ground_state": {"method": "r²SCAN", "program": "our DFT code", "energy_above_hull_meV_per_atom": 0, "magnetic_order": "none"}, "run_times": {"this_property": ["Our DFT code, r²SCAN single point with Bader charges (22 atoms, 6×6×6 k-mesh): 19 s on 4 vCPUs (Intel Xeon)."]}}